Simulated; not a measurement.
{"film": "amorphous In₂O₃", "defect": "an added H₂ molecule", "series": "H₂ molecules in amorphous In₂O₃, from site to site", "method": "Plane-wave PAW DFT in our DFT code, at the one k-point (¼, ¼, ¼) and at the film's own fixed lattice. r²SCAN found the structures, with the middle of a smooth cutoff at 330 eV in the searches and then at 540 eV. HSE06, DD-PBE0 and HISS are single points at those structures, at 510 eV. DD-PBE0 has 1/ε∞ = 0.243 of exact exchange, by the film's calculated ε∞, and HISS is a double range-separated hybrid. An even number of electrons was relaxed without spin, and then tested for a lower magnetic state in r²SCAN, but in the hybrids only at saddles with a narrow gap. \"HSE06, relaxed\" is no single point, but has each structure converged again in HSE06. At each charge DFT relaxed starting structures about the site, and for a full shell that stayed there a learned potential proposed more. The lowest form at the site was taken, which needn't be the lowest in the cell. Where hops were searched, it then settled, step by step, into any lower minimum that it reaches with its electrons kept, either over less than 0.2 eV or, if that minimum is no hop away, by a way no higher than its lowest hop. Values are for the settled form unless they say otherwise. Only intact H₂ was searched, and a split pair may lie lower. Its turning is treated as a harmonic vibration, which is crude in a wide void. A hop moves an O or H by over 1.5 Å to another site, or changes what an H is bonded to. It keeps any trapped electrons at every minimum and saddle on its way, and in r²SCAN has a barrier back of at least 0.15 eV. Its barrier is r²SCAN's highest saddle over the start, with no zero-point energy or correction for images. Where it has several, those within 0.1 eV of that one were tested too, and some lower ones, as where its prefactor is large. Its rate adds the waiting time over any of them that lengthens the wait by a quarter or more in some method. An untested one may still be the slowest. A rate is along that one way, and counts no time in any minimum but the start. A hop's end may fall further. A single hop may be undone, so these aren't the activation energies of diffusion. Climbing-image nudged elastic bands (NEBs) ran towards the likeliest neighbouring minima. A saddle was sought at each hump, and any that converged was relaxed down both sides, until saddles, or NEBs with no hump, joined the two ends, or a few rounds had run. The lowest hops found are given, with each sort of end in turn. Rates are from harmonic transition-state theory with quantum modes and no thermal expansion, times Skodje and Truhlar's tunnelling factor for a parabolic barrier. A prefactor is one saddle's rate divided by exp(−barrier/kT), so it includes the zero-point energy, which the barrier leaves out. Every method's rate has r²SCAN's prefactor, in which any other mode within 15 cm⁻¹ of zero counts as 15. The modes are the whole cell's, at the lower cutoff. Structures and charges are r²SCAN's. In, Ga and Zn count as bonded to O within 2.65, 2.35 and 2.5 Å, and to H within 2.45, 2.2 and 2.25. A bond to O is broken or made if it passes that by 0.15 Å on both sides. Coordinates are in Å from the O, the vacant site, the H or the middle of two H.", "film's_making": "The film is modelled by 7 cubic, periodic and stoichiometric cells of 180 atoms, with no surface and no hydrogen of their own. A learned potential cooled each from a melt, at 30 K/ps from 1,900 to 700 K, at no pressure. Most compositions were cooled more slowly, but those like this one then tend to crystallise. 5 more of this film's cells were dropped for beginning to crystallise. r²SCAN relaxed the cells to zero pressure, though a cube keeps a shear stress of about 1 GPa, and aged them: it put a vacancy (neutral, and +2) or a proton at each O, or a hydride beside each metal atom, relaxed, undid that and relaxed again, and kept any form that was over 0.04 eV lower with no O–O or metal–metal bond. A wider search can still find lower ones. A sputtered or ALD film isn't made so, and its structure may differ.", "known_errors": "At 34 sites r²SCAN's search was repeated with twice the effort and another seed. Of their 50 lowest barriers, 37 stayed within 0.05 eV. The rest moved by a median of 24%, and three several-fold, mostly as the defect began in another form. At the full cutoff and with opposite finite differences, 12 hops' r²SCAN prefactors moved by 0.08 of a decade (root mean square; 20%), but the harmonic approximation itself wasn't tested. Converged again in cells eight times as large, in r²SCAN at the lower cutoff, 61 barriers moved by 0.10 eV (root mean square; 12% of their mean), and most where the defect rearranges the film widely. Nine more had saddles whose filled level lay over r²SCAN's conduction edge or within 0.3 eV of it, and at least four of those ionised. Even with their electrons kept at the defect, the nine fell by 25% on average (17% in HSE06 at those structures), and two by over 75%. At the same structures, 31 r²SCAN barriers differed in VASP by 0.05 eV (root mean square; 6%). Against the RPA at the same structures, 36 barriers of defects with H were on average 12% lower in r²SCAN, and 7 to 8% in HSE06 and DD-PBE0, while HISS's scattered by 12%. For 24 of bare vacancies, the root mean square difference was 5% in HSE06 and DD-PBE0, 10% in r²SCAN and 14% in HISS.", "lab_check": "We found no measured barrier or rate that is known to be this defect's, so these values are unchecked. Models of films' anneals and transistors' drift that were built on like calculations have missed their tests against measurements.", "cell": {"atoms": "In72 O108", "side_Å": 13.46, "film's_density_g/cm³": 6.77}, "site": "cell 1, site 159, an O that was chosen beside its cell's widest void", "charges": [{"charge": "0", "start": {"hydrogen_is": "H₂", "hydrogen": [{"nearest_O_Å": 2.204, "other_H_Å": 0.751, "Bader_charge_e": 0.02}, {"nearest_O_Å": 2.333, "other_H_Å": 0.751, "Bader_charge_e": -0.04}]}, "search": "66 relaxations at neighbouring places, 42 NEBs and 45 saddles, after pooling with another search in this cell", "hops": [{"hop": "H₂ moves to another place", "saddles_on_the_way": 1, "H_moves_Å": [2.88, 2.73], "film's_change": {"furthest_move": "O by 0.69 Å", "move_over_0.5_Å": "4 O", "bonds_broken": "1 In–O", "bonds_made": "5 In–O"}, "saddle": {"its_unstable_mode_moves_most": "H", "hydrogen": [{"nearest_O_Å": 2.068, "its_metals": "In at 2.43 Å (5 O)", "other_H_Å": 0.75, "Bader_charge_e": -0.03}, {"nearest_O_Å": 2.121, "other_H_Å": 0.75, "Bader_charge_e": 0.0}], "atoms_within_3.5_Å_of_the_moving_H_xyz": "H 0.00 0.00 0.00; H 0.53 0.18 0.50; O -1.06 -1.49 -1.07; O -0.85 2.05 -1.13; In -0.13 -2.44 0.91; In 0.86 2.51 -0.07; In -1.50 0.42 -2.16; O 2.18 1.26 1.14; O -1.62 -1.28 1.85; O 1.35 -1.43 2.08; In -2.92 -1.67 0.02; O -3.25 0.40 -0.92; In 3.17 -0.61 1.11", "imaginary_wavenumber_cm⁻¹": 214}, "end": {"hydrogen_is": "H₂", "hydrogen": [{"nearest_O_Å": 2.194, "other_H_Å": 0.751, "Bader_charge_e": 0.0}, {"nearest_O_Å": 2.422, "other_H_Å": 0.751, "Bader_charge_e": -0.03}]}, "end_over_the_start_eV": {"r²SCAN": 0.07, "HSE06": 0.05, "DD-PBE0": 0.05, "HISS": 0.06, "HSE06, relaxed": 0.07}, "barrier_eV": {"r²SCAN": 0.3, "HSE06": 0.27, "DD-PBE0": 0.27, "HISS": 0.27, "HSE06, relaxed": 0.27}, "barrier's_range_across_methods": {"eV": 0.03, "percent_of_their_mean": 12}, "zero-point_change_eV": 0.03, "rates": {"100 °C": {"prefactor_THz": 2.0, "log10_of_the_rate_per_second": {"r²SCAN": 8.2, "HSE06": 8.6, "DD-PBE0": 8.6, "HISS": 8.7, "HSE06, relaxed": 8.6}, "range_in_decades": 0.4, "H's_rate_over_D's": 1.2}, "250 °C": {"prefactor_THz": 2.4, "log10_of_the_rate_per_second": {"r²SCAN": 9.5, "HSE06": 9.7, "DD-PBE0": 9.7, "HISS": 9.8, "HSE06, relaxed": 9.7}, "range_in_decades": 0.3, "H's_rate_over_D's": 1.3}, "400 °C": {"prefactor_THz": 2.5, "log10_of_the_rate_per_second": {"r²SCAN": 10.1, "HSE06": 10.4, "DD-PBE0": 10.4, "HISS": 10.4, "HSE06, relaxed": 10.4}, "range_in_decades": 0.2, "H's_rate_over_D's": 1.3}}}, {"hop": "from H₂ to one H on metal and a hydroxyl", "saddles_on_the_way": 1, "H_moves_Å": [1.52, 1.61], "film's_change": {"furthest_move": "O by 0.34 Å", "bonds_broken": "1 In–O"}, "saddle": {"its_unstable_mode_moves_most": "H", "hydrogen": [{"nearest_O_Å": 2.25, "its_metals": "In at 2.23 Å (5 O)", "other_H_Å": 0.92, "Bader_charge_e": -0.39}, {"nearest_O_Å": 1.333, "next_O_Å": 2.88, "between_those_O_Å": 2.95, "nearest_O's_metals": "In at 2.16 Å (6 O), In at 2.16 Å (6 O), In at 2.21 Å (6 O)", "its_metals": "In at 2.29 Å (5 O)", "other_H_Å": 0.92, "Bader_charge_e": 0.34}], "atoms_within_3.5_Å_of_the_moving_H_xyz": "H 0.00 0.00 0.00; H 0.83 0.04 0.40; O -1.23 -0.15 -0.49; In -0.16 -1.27 1.90; In -1.66 1.73 -1.45; O -1.53 0.22 2.43; In -1.08 -0.94 -2.54; O -0.12 0.94 -2.80; O 0.81 -2.76 0.80; O 0.89 -1.80 -2.26; In 2.29 -1.92 -0.63; In -2.96 -0.35 0.78; O 3.02 -0.05 -1.41; O 1.33 -0.30 3.05; O -2.14 -2.39 1.24; O -1.00 3.28 -0.31", "imaginary_wavenumber_cm⁻¹": 764}, "end": {"hydrogen_is": "one H on metal and a hydroxyl", "hydrogen": [{"nearest_O_Å": 2.382, "its_metals": "In at 1.90 Å (5 O)", "other_H_Å": 1.392, "Bader_charge_e": -0.49}, {"nearest_O_Å": 0.997, "next_O_Å": 2.84, "between_those_O_Å": 3.01, "nearest_O's_metals": "In at 2.18 Å (6 O), In at 2.20 Å (6 O), In at 2.23 Å (6 O)", "other_H_Å": 1.392, "Bader_charge_e": 0.56}]}, "end_over_the_start_eV": {"r²SCAN": 0.09, "HSE06": -0.09, "DD-PBE0": -0.08, "HISS": -0.18, "HSE06, relaxed": -0.09}, "barrier_eV": {"r²SCAN": 0.4, "HSE06": 0.35, "DD-PBE0": 0.36, "HISS": 0.36, "HSE06, relaxed": 0.35}, "barrier's_range_across_methods": {"eV": 0.05, "percent_of_their_mean": 13}, "zero-point_change_eV": -0.01, "rates": {"100 °C": {"prefactor_THz": 3.7, "log10_of_the_rate_per_second": {"r²SCAN": 7.2, "HSE06": 7.8, "DD-PBE0": 7.7, "HISS": 7.6, "HSE06, relaxed": 7.8}, "range_in_decades": 0.7, "H's_rate_over_D's": 2.7}, "250 °C": {"prefactor_THz": 2.0, "log10_of_the_rate_per_second": {"r²SCAN": 8.5, "HSE06": 8.9, "DD-PBE0": 8.9, "HISS": 8.8, "HSE06, relaxed": 8.9}, "range_in_decades": 0.5, "H's_rate_over_D's": 2.3}, "400 °C": {"prefactor_THz": 1.4, "log10_of_the_rate_per_second": {"r²SCAN": 9.2, "HSE06": 9.5, "DD-PBE0": 9.5, "HISS": 9.4, "HSE06, relaxed": 9.5}, "range_in_decades": 0.4, "H's_rate_over_D's": 2.1}}}, {"hop": "from H₂ to one H on metal and a hydroxyl", "saddles_on_the_way": 1, "H_moves_Å": [1.34, 0.66], "film's_change": {"furthest_move": "O by 0.80 Å", "move_over_0.5_Å": "1 O and 2 In", "bonds_broken": "3 In–O", "bonds_made": "2 In–O"}, "saddle": {"its_unstable_mode_moves_most": "H", "hydrogen": [{"nearest_O_Å": 1.223, "next_O_Å": 2.59, "between_those_O_Å": 2.79, "nearest_O's_metals": "In at 2.05 Å (5 O), In at 2.16 Å (6 O), In at 2.27 Å (5 O)", "other_H_Å": 0.996, "Bader_charge_e": 0.41}, {"nearest_O_Å": 2.209, "its_metals": "In at 2.05 Å (5 O)", "other_H_Å": 0.996, "Bader_charge_e": -0.42}], "atoms_within_3.5_Å_of_the_moving_H_xyz": "H 0.00 0.00 0.00; H -0.63 0.25 0.73; O 0.67 -0.50 -0.89; In 0.61 0.12 2.36; In -0.02 -2.53 -0.12; O 1.01 -1.81 1.55; In -0.36 -0.07 -2.61; O 2.27 1.04 1.23; In 2.72 0.16 -1.05; O -0.15 3.08 -0.13; O -1.35 -2.30 -1.78; O -2.38 0.42 -2.21; O -0.59 1.89 2.73", "imaginary_wavenumber_cm⁻¹": 755}, "end": {"hydrogen_is": "one H on metal and a hydroxyl", "hydrogen": [{"nearest_O_Å": 0.972, "next_O_Å": 2.54, "between_those_O_Å": 3.04, "nearest_O's_metals": "In at 2.10 Å (5 O), In at 2.18 Å (5 O), In at 2.43 Å (5 O)", "other_H_Å": 1.845, "Bader_charge_e": 0.58}, {"nearest_O_Å": 2.605, "its_metals": "In at 1.87 Å (4 O), In at 2.30 Å (5 O)", "other_H_Å": 1.845, "Bader_charge_e": -0.48}]}, "end_over_the_start_eV": {"r²SCAN": 0.16, "HSE06": 0.03, "DD-PBE0": 0.03, "HISS": -0.02, "HSE06, relaxed": 0.02}, "barrier_eV": {"r²SCAN": 0.42, "HSE06": 0.41, "DD-PBE0": 0.42, "HISS": 0.47, "HSE06, relaxed": 0.4}, "barrier's_range_across_methods": {"eV": 0.07, "percent_of_their_mean": 17}, "zero-point_change_eV": -0.03, "rates": {"100 °C": {"prefactor_THz": 8.8, "log10_of_the_rate_per_second": {"r²SCAN": 7.2, "HSE06": 7.4, "DD-PBE0": 7.3, "HISS": 6.6, "HSE06, relaxed": 7.6}, "range_in_decades": 1.0, "H's_rate_over_D's": 2.5}, "250 °C": {"prefactor_THz": 4.7, "log10_of_the_rate_per_second": {"r²SCAN": 8.6, "HSE06": 8.7, "DD-PBE0": 8.7, "HISS": 8.1, "HSE06, relaxed": 8.8}, "range_in_decades": 0.7, "H's_rate_over_D's": 2.2}, "400 °C": {"prefactor_THz": 3.1, "log10_of_the_rate_per_second": {"r²SCAN": 9.3, "HSE06": 9.4, "DD-PBE0": 9.4, "HISS": 9.0, "HSE06, relaxed": 9.5}, "range_in_decades": 0.5, "H's_rate_over_D's": 2.1}}}]}], "note_on_the_runs": "A run of rough relaxations has up to four, with the time of all and the steps of the longest.", "run_times": ["rough r²SCAN relaxations of a search, in our DFT code, 18 runs (182 atoms): 12 to 37 s each on one H200.", "rough r²SCAN bands, with their saddles and descents, in our DFT code, 42 runs (182 atoms): 11 to 109 s each on one H200.", "a rough r²SCAN saddle and its descents, in our DFT code, 2 runs (182 atoms): 674 to 770 s each on 4 vCPUs (Intel Xeon).", "r²SCAN saddle search and single point, in our DFT code (182 atoms): 568 s on 8 vCPUs (AMD EPYC 9755).", "single points in HSE06, DD-PBE0, HISS, with the search for lower states, in our DFT code, 2 runs (182 atoms): 39 to 40 s each on one H100.", "HSE06 saddle search and single point, in our DFT code (182 atoms): 34 s on one H100.", "r²SCAN relaxation and single point, in our DFT code (182 atoms): 407 s on 8 vCPUs (AMD EPYC 9755).", "HSE06 relaxation and single point, in our DFT code (182 atoms): 30 s on one H100.", "the whole cell's rough r²SCAN force constants, by finite differences, in our DFT code, 3 runs (182 atoms): 195 to 227 s each on one H200.", "the whole cell's rough r²SCAN force constants, by finite differences, in our DFT code (182 atoms): 209 s on one H100.", "r²SCAN saddle search and single point, in our DFT code, 2 runs (182 atoms): 17 to 18 s each on one H200.", "single points in HSE06, DD-PBE0, HISS, with the search for lower states, in our DFT code, 4 runs (182 atoms): 43 to 56 s each on one H200.", "HSE06 saddle search and single point, in our DFT code, 2 runs (182 atoms): 37 to 38 s each on one H200.", "r²SCAN relaxation and single point, in our DFT code, 2 runs (182 atoms): 12 to 13 s each on one H200.", "HSE06 relaxation and single point, in our DFT code, 2 runs (182 atoms): 25 to 30 s each on one H200."]}